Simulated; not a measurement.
{"material": "Ia-3 Y₂O₃(110) on R-3m NaLuS₂(10-11)", "family": "junctions of semiconductors and insulators", "design": {"substrate": "NaLuS2", "film": "Y2O3", "fit": 1}, "method": "One abrupt interface between two stoichiometric slabs in vacuum, at 0 K, with the film strained to the substrate. Indices are on the axes of each space group's standard setting. Each crystal was relaxed beforehand in r²SCAN+rVV10 in VASP. The learned potential PET-MAD ranked its faces and endings, and with D3 chose the arrangement, and but for magnetic metals and some other magnets set the film's thinning and inner displacements and each slab's far face, which DFT holds as they are. r²SCAN+rVV10 in our DFT code (PAW, 480 eV, dipole correction) relaxed up to 6 Å on each side of the interface, and the same atoms of each slab alone, for up to three pairs of endings. The values are those of the pair with the highest work of separation less the cost of its two cuts, which is the potential's less what the bare slabs gain in DFT. Band edges are those of the unstrained bulk crystals in HSE06, plus any spin–orbit shift from r²SCAN in VASP, lined up by the atoms' potentials in each slab's middle, and followed to the interface along any field there.", "check_against_measurements": {"summary": "The valence offsets were compared with published measurements on 103 pairs, whatever face was measured, and the conduction offsets on 40, many of them derived from measured gaps. They were 0.91 and 0.93 eV off (root mean square). Half of the valence offsets were within 0.38 eV, but 19 missed by over 1 eV, and the worst by 3.9 eV. Sorted afterwards, those with a face that is said to be made neutral by a partly filled plane, or with a warning of a field, did no better than predicting no change, and those with a gap of over 6 eV were about 1.2 eV off. The work and the dipole are unchecked. About a fifth of the library was added after this comparison: most of its magnets, ordered alloys and semimetals, every crystal of over 24 atoms, and those with Pr, Nd or a noble gas.", "properties": {"valence offset": {"bar": "missed, with a mean error in a change of 0.92 eV, against a bar of 0.35 and 1.76 for predicting no change", "least_change_taken_as_resolved": "0.95 eV"}, "conduction offset": {"bar": "missed, with a mean error in a change of 0.70 eV, against a bar of 0.35 and 1.42 for predicting no change", "least_change_taken_as_resolved": "0.95 eV"}}}, "known_limit": "Where our DFT code holds a lanthanide's 4f shell in the core, it uses pslibrary's PAW files with an added f projector. That projector was set by agreement with VASP, so a repeat in VASP isn't wholly independent.", "warnings": ["The 4f electrons of Lu are held in the core, as for a trivalent atom, by pslibrary's PAW files with an added f projector that was set by agreement with VASP.", "Only those faces of Y₂O₃ that have small cells were tried, so it may have one of lower energy.", "Nothing tests how far the two crystals would react in time, or whether this interface could be grown. Other faces, endings or oxygen contents can give very different values."], "caution": "Some of these results are doubtful; see the notes after them.", "substrate": {"formula": "NaLuS2", "space_group": "R-3m", "lattice_lengths_A": [3.865, 3.865, 19.616], "face": "(10-11)", "cells_in_the_ending": 2, "outer_planes_before_relaxing": "Na, S₂ at 0.8 Å, Lu₂ at 1.6 Å, S₂ at 2.5 Å", "on_the_relaxed_bare_face": "each element's outermost atom lies at a depth of 0.0 Å for Na, 0.5 Å for S and 1.6 Å for Lu", "hse06_gap_eV": 3.25, "r2scan_rvv10_gap_without_spin_orbit_coupling_eV": 2.73, "spin_orbit_coupling_included": true, "bare_ionisation_energy_eV": 5.63, "bare_electron_affinity_eV": 2.39}, "film": {"formula": "Y2O3", "space_group": "Ia-3", "lattice_lengths_A": [10.585, 10.585, 10.585], "face": "(110)", "cells_in_the_ending": 1, "outer_planes_before_relaxing": "Y₃O₃, YO₃ at 0.4 Å, YO₃ at 1.9 Å, Y₃O₂ at 2.2 Å", "on_the_relaxed_bare_face": "each element's outermost atom lies at a depth of 0.0 Å for O and 0.0 Å for Y", "note": "The lattice lengths are the unstrained crystal's, and the bare levels the strained film's.", "hse06_gap_eV": 5.68, "r2scan_rvv10_gap_without_spin_orbit_coupling_eV": 4.61, "spin_orbit_coupling_included": true, "bare_ionisation_energy_eV": 5.9, "bare_electron_affinity_eV": 0.22}, "fit": "2 cells of Y₂O₃(110) on 6 of NaLuS₂(10-11), with [1-11] along [2-31-1], in 153.8 Å² and 344 atoms; the film is strained by +1.5% and −4.4% in the plane and +1.5% along its normal", "values": {"valence_offset_eV": -1.84, "conduction_offset_eV": 0.59, "work_of_separation_J_per_m2": 1.04, "shortest_distance_across_A": 2.1, "interface_dipole_eV": -1.58, "alignment": "straddling (type I), with the lower conduction edge in NaLuS₂ and the higher valence edge in NaLuS₂"}, "standard_errors": {"work_of_separation_J_per_m2": 0.01, "valence_offset_eV": 0.11, "conduction_offset_eV": 0.11, "interface_dipole_eV": 0.03, "shortest_distance_across_A": 0.01}, "definitions": {"valence_offset_eV": "The film's valence edge less the substrate's.", "conduction_offset_eV": "The film's conduction edge less the substrate's.", "work_of_separation_J_per_m2": "The energy to part the interface into two relaxed slabs, with the film still strained.", "shortest_distance_across_A": "The shortest distance between an atom of the substrate and one of the film.", "interface_dipole_eV": "How far joining raises the film's levels against the substrate's, from where a common vacuum level puts them.", "standard_errors": "Rough allowances for tied endings, a field in a slab, charge in r²SCAN's bands or a semimetal's gap on the k-mesh. They aren't statistical, and leave out the method's own error."}, "search": ["the learned potential PET-MAD, with D3's dispersion, relaxed 32 placings of 2 pairs of endings, and has a work of separation of 1.10 J/m² for this one", "NaLuS₂(10-11) is made neutral by a partly filled outer plane, and ends, before relaxing and in 2 cells of its face, in Na, S₂ at 0.8 Å, Lu₂ at 1.6 Å, S₂ at 2.5 Å", "Y₂O₃ ends, before relaxing and in one cell of its face, in Y₃O₃, YO₃ at 0.4 Å, YO₃ at 1.9 Å, Y₃O₂ at 2.2 Å"], "other_endings": ["in the same DFT with Y₂O₃ ending in YO₃, Y₃O₂ at 0.4 Å, O at 0.6 Å, Y₃O₃ at 2.1 Å, which ranks 0.01 J/m² behind: valence offset −2.06 eV, conduction offset +0.37 eV, dipole −1.64 eV and work of separation 1.02 J/m², with a bare ionisation energy of 6.06 eV for Y₂O₃ and O–Lu nearest across (its joined cell's furthest atom, of Na, moved 2.03 Å; less sure, for a rearranged joined cell)", "another pair of endings ties with the first, in this ranking or in the potential's alone, so its values could have come first"], "bonding": "shortest distance across 2.10 Å (O–Lu, the film's atom first); contacts within 1.17 times their covalent radii and 0.7 Å of both atoms' shortest: O–Lu 3.9 per nm² at 2.10–2.25 Å, O–Na 2.6 per nm² at 2.12–2.45 Å, Y–S 5.9 per nm² at 2.58–3.44 Å, Y–Na 0.7 per nm² at 2.80 Å", "structure": {"cell_A": [[-5.797, -6.633, 0.0], [11.594, -13.267, 0.0], [0.0, 0.0, 51.2]], "symbols": "Na S S Lu Lu S S Na Na S S Lu Lu S S Na Na S S Lu Lu S S Na Na S S Lu Lu S S Na Na S S Lu Lu S S Na Na S S Lu Lu S S Na Na S S Lu Lu S S Na Na S S Lu Lu S S Na Na S S Lu Lu S S Na Na S S Lu Lu S S Na Na S S Lu Lu S S Na Na S S Lu Lu S S Na Na S S Lu Lu S S Na Na S S Lu Lu S S Na Na S S Lu Lu S S Na Na S S Lu Lu S S Na Na S S Lu Lu S S Na Na S S Lu Lu S S Na O Y O O Y Y O O Y O Y O O O Y Y O O O Y O Y O O Y Y O O Y O Y O O O Y Y O O O Y O Y O O Y Y O O Y O Y O O O Y Y O O O Y O Y O O Y Y O O Y O Y O O O Y Y O O O Y O Y O O Y Y O O Y O Y O O O Y Y O O O Y O Y O O Y Y O O Y O Y O O O Y Y O O O Y O Y O O Y Y O O Y O Y O O O Y Y O O O Y O Y O O Y Y O O Y O Y O O O Y Y O O O Y O Y O O Y Y O O Y O Y O O O Y Y O O O Y O Y O O Y Y O O Y O Y O O O Y Y O O O Y", "substrate_atoms": 144, "positions_from_the_learned_potential_A": [[-1.96, -9.77, 6.59], [-0.03, -8.0, 7.1], [-3.84, -7.92, 7.06], [1.91, -6.66, 8.1], [0.02, -13.22, 8.14], [3.85, -4.82, 8.78], [1.95, -11.49, 8.82], [0.04, -9.52, 9.55], [1.89, -2.87, 9.54], [1.94, -7.55, 10.51], [-1.94, -7.55, 10.52], [3.86, -5.83, 11.3], [1.94, -12.47, 11.29], [-0.0, -10.84, 12.15], [1.93, -4.21, 12.15], [1.93, -8.89, 12.95], [-1.93, -8.89, 12.95], [-3.86, -6.93, 13.75], [-0.0, -6.93, 13.75], [-0.0, -11.92, 14.6], [1.93, -5.29, 14.6], [1.93, -10.28, 15.45], [-1.93, -10.28, 15.45], [-3.86, -8.32, 16.25], [-0.0, -8.32, 16.25], [-0.0, -13.0, 17.05], [1.93, -6.37, 17.05], [1.93, -11.36, 17.9], [3.86, -4.72, 17.9], [1.93, -3.08, 18.75], [-0.0, -9.71, 18.75], [-1.93, -7.76, 19.55], [1.93, -7.76, 19.55], [1.93, -12.44, 20.35], [3.86, -5.81, 20.35], [1.95, -4.14, 21.22], [0.02, -10.78, 21.2], [-1.94, -9.07, 21.97], [1.93, -9.23, 22.0], [0.15, -7.16, 22.69], [-3.93, -7.15, 22.83], [2.02, -5.19, 23.71], [-0.07, -11.91, 23.63], [-1.85, -10.09, 24.41], [2.01, -10.53, 24.58], [0.18, -8.56, 24.95], [-3.92, -8.48, 25.31], [4.12, -6.21, 25.67], [7.7, -16.4, 6.59], [9.64, -14.63, 7.1], [5.82, -14.56, 7.06], [-0.02, -0.03, 8.1], [-1.91, -6.58, 8.14], [-3.88, -4.82, 8.78], [0.02, -4.86, 8.82], [-1.9, -2.89, 9.55], [5.76, -16.14, 9.54], [0.01, -0.92, 10.51], [7.72, -14.18, 10.52], [-3.87, -5.83, 11.3], [0.0, -5.84, 11.29], [-1.93, -4.21, 12.15], [5.8, -17.47, 12.15], [-0.0, -2.25, 12.95], [7.73, -15.52, 12.95], [5.8, -13.56, 13.75], [9.66, -13.56, 13.75], [-1.93, -5.29, 14.6], [5.8, -18.55, 14.6], [-0.0, -3.64, 15.45], [7.73, -16.91, 15.45], [5.8, -14.96, 16.25], [9.66, -14.96, 16.25], [-1.93, -6.37, 17.05], [5.8, -19.64, 17.05], [-0.0, -4.72, 17.9], [-3.86, -4.72, 17.9], [5.8, -16.35, 18.75], [-1.93, -3.08, 18.75], [7.73, -14.39, 19.55], [-0.0, -1.13, 19.55], [-0.0, -5.81, 20.35], [-3.86, -5.81, 20.35], [5.78, -17.42, 21.27], [-1.96, -4.13, 21.22], [7.72, -15.78, 22.11], [-0.0, -2.52, 22.03], [9.78, -13.83, 22.86], [5.68, -13.82, 22.65], [5.77, -18.55, 23.99], [-2.01, -5.19, 23.68], [7.61, -16.81, 24.71], [-0.01, -3.62, 24.52], [9.71, -15.33, 25.46], [5.6, -15.11, 24.98], [-1.62, -6.92, 25.53], [5.76, -9.77, 6.59], [1.91, -14.63, 7.1], [3.89, -7.92, 7.06], [3.84, -13.29, 8.1], [7.75, -13.22, 8.14], [5.78, -11.45, 8.78], [9.68, -11.49, 8.82], [7.77, -9.52, 9.55], [3.83, -9.5, 9.54], [3.87, -14.19, 10.51], [5.79, -7.55, 10.52], [5.8, -12.47, 11.3], [9.66, -12.47, 11.29], [7.73, -10.84, 12.15], [3.86, -10.84, 12.15], [3.86, -15.52, 12.95], [5.8, -8.89, 12.95], [3.86, -6.93, 13.75], [1.93, -13.56, 13.75], [7.73, -11.92, 14.6], [3.86, -11.92, 14.6], [3.86, -16.91, 15.45], [5.8, -10.28, 15.45], [3.86, -8.32, 16.25], [1.93, -14.96, 16.25], [7.73, -13.0, 17.05], [3.86, -13.0, 17.05], [9.66, -11.36, 17.9], [5.8, -11.36, 17.9], [3.86, -9.71, 18.75], [7.73, -9.71, 18.75], [5.8, -7.76, 19.55], [3.86, -14.39, 19.55], [9.66, -12.44, 20.35], [5.8, -12.44, 20.35], [3.89, -10.79, 21.26], [7.72, -10.76, 21.23], [5.81, -9.17, 22.01], [3.86, -15.83, 22.01], [1.95, -13.8, 22.67], [3.87, -7.22, 22.59], [3.99, -11.94, 23.74], [7.71, -11.77, 23.76], [5.79, -10.06, 24.72], [3.7, -16.73, 24.76], [1.81, -14.9, 24.99], [3.69, -8.6, 24.78], [7.63, -13.83, 25.11], [-1.31, -5.68, 44.61], [-0.2, -1.47, 44.47], [-4.79, -6.32, 44.57], [5.32, -15.38, 44.38], [-2.69, -7.31, 44.27], [7.43, -15.58, 44.2], [-2.01, -2.7, 44.42], [7.97, -11.69, 44.0], [0.59, -6.54, 44.05], [1.62, -2.4, 44.0], [-1.79, -4.4, 42.88], [7.26, -14.22, 42.59], [10.72, -13.92, 42.6], [7.6, -16.96, 42.6], [6.46, -18.84, 42.5], [2.13, -3.93, 42.53], [4.54, -17.67, 42.34], [-2.9, -6.33, 42.34], [0.29, -5.16, 42.32], [8.78, -12.67, 42.22], [1.57, -2.44, 40.89], [7.68, -15.63, 40.77], [-1.79, -3.4, 40.8], [-0.78, -7.96, 40.66], [0.93, -6.51, 40.56], [-0.51, -1.56, 40.56], [5.53, -15.03, 40.46], [-5.04, -6.33, 40.36], [-2.91, -7.36, 40.34], [8.99, -13.94, 40.24], [1.75, -3.65, 38.92], [4.46, -17.84, 38.84], [7.66, -16.63, 38.8], [0.2, -5.33, 38.76], [-1.71, -4.12, 38.65], [8.4, -12.45, 38.69], [-2.82, -6.0, 38.57], [-0.15, -2.45, 38.51], [-2.51, -8.78, 38.53], [6.57, -18.53, 38.41], [8.85, -13.94, 37.09], [4.07, -16.43, 37.04], [2.51, -4.63, 37.03], [-4.89, -6.83, 36.81], [7.45, -15.65, 36.77], [-2.69, -7.35, 36.77], [-0.49, -7.88, 36.73], [-2.1, -3.44, 36.51], [-0.76, -1.59, 36.5], [6.05, -17.36, 36.45], [8.34, -12.76, 35.13], [-2.88, -5.92, 35.01], [0.56, -5.62, 35.03], [-2.57, -8.71, 34.97], [2.13, -3.95, 34.89], [6.51, -18.84, 34.85], [0.21, -2.74, 34.78], [7.25, -14.67, 34.74], [10.45, -13.45, 34.7], [-1.34, -4.42, 34.62], [5.91, -17.35, 33.29], [-2.48, -7.34, 33.21], [8.35, -11.68, 33.18], [-2.22, -3.0, 33.08], [-0.52, -1.55, 32.97], [0.93, -6.52, 32.97], [-4.61, -6.73, 32.86], [2.21, -4.68, 32.76], [7.24, -15.65, 32.74], [-1.15, -5.64, 32.66], [6.12, -18.54, 31.3], [0.11, -2.91, 31.25], [-2.48, -8.38, 31.26], [10.37, -13.58, 31.19], [8.45, -12.4, 31.08], [-1.74, -4.13, 31.09], [7.34, -14.31, 30.9], [4.18, -17.31, 30.89], [7.66, -17.04, 30.9], [2.2, -3.59, 30.83], [-1.15, -5.52, 29.44], [-0.26, -1.42, 29.5], [-4.58, -6.26, 29.46], [5.31, -15.2, 29.14], [-2.63, -7.27, 29.3], [7.44, -15.62, 29.07], [-1.95, -2.82, 29.08], [8.1, -11.69, 29.0], [0.74, -6.65, 29.02], [1.71, -2.34, 28.88], [-1.82, -4.33, 27.5], [7.26, -14.02, 27.51], [10.8, -13.46, 27.79], [7.58, -17.31, 26.87], [-4.75, -6.09, 26.97], [2.05, -3.74, 27.31], [3.74, -17.34, 26.77], [-2.64, -6.37, 27.31], [0.15, -4.53, 26.55], [8.95, -12.71, 27.29], [7.39, -9.0, 44.61], [2.7, -11.42, 44.47], [3.91, -9.63, 44.57], [2.42, -5.43, 44.38], [6.01, -10.62, 44.27], [4.53, -5.63, 44.2], [0.89, -12.65, 44.42], [-0.72, -8.37, 44.0], [3.49, -16.49, 44.05], [4.52, -12.35, 44.0], [1.11, -14.35, 42.88], [-1.44, -10.9, 42.59], [2.02, -10.6, 42.6], [4.7, -7.01, 42.6], [3.56, -8.89, 42.5], [5.03, -13.88, 42.53], [1.64, -7.72, 42.34], [5.79, -9.65, 42.34], [3.19, -15.11, 42.32], [0.09, -9.35, 42.22], [4.47, -12.39, 40.89], [4.78, -5.68, 40.77], [1.11, -13.35, 40.8], [7.92, -11.28, 40.66], [3.82, -16.46, 40.56], [2.39, -11.51, 40.56], [2.63, -5.08, 40.46], [3.66, -9.65, 40.36], [5.79, -10.67, 40.34], [0.29, -10.62, 40.24], [4.65, -13.6, 38.92], [1.56, -7.89, 38.84], [4.76, -6.68, 38.8], [3.1, -15.28, 38.76], [1.19, -14.07, 38.65], [-0.3, -9.13, 38.69], [5.88, -9.32, 38.57], [2.75, -12.4, 38.51], [6.19, -12.1, 38.53], [3.67, -8.58, 38.41], [0.16, -10.62, 37.09], [1.17, -6.48, 37.04], [5.41, -14.58, 37.03], [3.8, -10.14, 36.81], [4.55, -5.7, 36.77], [6.01, -10.67, 36.77], [8.21, -11.2, 36.73], [0.8, -13.39, 36.51], [2.14, -11.54, 36.5], [3.15, -7.41, 36.45], [-0.36, -9.45, 35.13], [5.82, -9.24, 35.01], [3.46, -15.57, 35.03], [6.13, -12.02, 34.97], [5.02, -13.9, 34.89], [3.61, -8.89, 34.85], [3.11, -12.69, 34.78], [-1.45, -11.35, 34.74], [1.75, -10.13, 34.7], [1.56, -14.37, 34.62], [3.01, -7.4, 33.29], [6.22, -10.66, 33.21], [-0.34, -8.36, 33.18], [0.68, -12.95, 33.08], [2.38, -11.5, 32.97], [3.83, -16.47, 32.97], [4.08, -10.05, 32.86], [5.11, -14.63, 32.76], [4.34, -5.7, 32.74], [7.55, -8.96, 32.66], [3.2, -8.7, 31.31], [3.0, -12.91, 31.19], [6.2, -11.69, 31.21], [1.65, -10.36, 31.13], [-0.27, -9.17, 31.12], [1.13, -14.13, 31.1], [-1.42, -11.02, 30.95], [1.3, -7.45, 30.94], [4.71, -7.17, 30.93], [5.15, -13.6, 30.81], [7.21, -8.97, 29.48], [2.66, -11.62, 29.39], [3.94, -9.76, 29.46], [2.32, -5.09, 29.06], [6.01, -10.75, 29.13], [4.48, -5.85, 29.23], [0.85, -12.73, 29.12], [-0.72, -8.51, 29.02], [3.48, -16.39, 28.85], [4.65, -12.42, 28.86], [6.79, -7.85, 27.5], [-1.7, -10.7, 26.58], [2.03, -10.72, 26.85], [4.67, -7.17, 27.56], [3.56, -9.02, 27.37], [5.04, -13.88, 27.31], [1.69, -8.04, 27.77], [5.73, -9.95, 26.97], [3.11, -14.52, 27.75], [0.19, -9.59, 27.31]], "relaxed_positions_A": [[-1.96, -9.77, 6.59], [-0.03, -8.0, 7.1], [-3.84, -7.92, 7.06], [1.91, -6.66, 8.1], [0.02, -13.22, 8.14], [3.85, -4.82, 8.78], [1.95, -11.49, 8.82], [0.04, -9.52, 9.55], [1.89, -2.87, 9.54], [1.94, -7.55, 10.51], [-1.94, -7.55, 10.52], [3.86, -5.83, 11.3], [1.94, -12.47, 11.29], [0.0, -10.84, 12.15], [1.93, -4.21, 12.15], [1.93, -8.89, 12.95], [-1.93, -8.89, 12.95], [-3.86, -6.93, 13.75], [0.0, -6.93, 13.75], [0.0, -11.92, 14.6], [1.93, -5.29, 14.6], [1.93, -10.28, 15.45], [-1.93, -10.28, 15.45], [-3.86, -8.32, 16.25], [0.0, -8.32, 16.25], [0.0, -13.0, 17.05], [1.93, -6.37, 17.05], [1.93, -11.36, 17.9], [3.86, -4.72, 17.9], [1.93, -3.08, 18.75], [0.0, -9.71, 18.75], [-1.93, -7.76, 19.55], [1.93, -7.76, 19.55], [1.93, -12.44, 20.35], [3.86, -5.81, 20.35], [1.95, -4.15, 21.2], [0.02, -10.79, 21.19], [-1.93, -9.1, 21.99], [1.93, -9.25, 22.01], [0.16, -7.19, 22.71], [-3.93, -7.18, 22.82], [2.03, -5.2, 23.71], [-0.06, -11.91, 23.65], [-1.84, -10.11, 24.43], [2.02, -10.54, 24.57], [0.18, -8.58, 25.03], [-3.93, -8.52, 25.28], [4.04, -6.22, 25.66], [7.7, -16.4, 6.59], [9.64, -14.63, 7.1], [5.82, -14.56, 7.06], [-0.02, -0.03, 8.1], [-1.91, -6.58, 8.14], [-3.88, -4.82, 8.78], [0.02, -4.86, 8.82], [-1.9, -2.89, 9.55], [5.76, -16.14, 9.54], [0.01, -0.92, 10.51], [7.72, -14.18, 10.52], [-3.87, -5.83, 11.3], [0.0, -5.84, 11.29], [-1.93, -4.21, 12.15], [5.8, -17.47, 12.15], [0.0, -2.25, 12.95], [7.73, -15.52, 12.95], [5.8, -13.56, 13.75], [9.66, -13.56, 13.75], [-1.93, -5.29, 14.6], [5.8, -18.55, 14.6], [0.0, -3.64, 15.45], [7.73, -16.91, 15.45], [5.8, -14.96, 16.25], [9.66, -14.96, 16.25], [-1.93, -6.37, 17.05], [5.8, -19.64, 17.05], [0.0, -4.72, 17.9], [-3.86, -4.72, 17.9], [5.8, -16.35, 18.75], [-1.93, -3.08, 18.75], [7.73, -14.39, 19.55], [0.0, -1.13, 19.55], [0.0, -5.81, 20.35], [-3.86, -5.81, 20.35], [5.79, -17.4, 21.2], [-1.95, -4.14, 21.2], [7.72, -15.8, 22.12], [0.0, -2.55, 22.04], [9.82, -13.85, 22.85], [5.67, -13.83, 22.62], [5.76, -18.59, 24.14], [-2.01, -5.2, 23.67], [7.63, -16.84, 24.72], [-0.0, -3.67, 24.52], [9.74, -15.38, 25.48], [5.66, -15.12, 24.93], [-1.68, -6.96, 25.51], [5.76, -9.77, 6.59], [1.91, -14.63, 7.1], [3.89, -7.92, 7.06], [3.84, -13.29, 8.1], [7.75, -13.22, 8.14], [5.78, -11.45, 8.78], [9.68, -11.49, 8.82], [7.77, -9.52, 9.55], [3.83, -9.5, 9.54], [3.87, -14.19, 10.51], [5.79, -7.55, 10.52], [5.8, -12.47, 11.3], [9.66, -12.47, 11.29], [7.73, -10.84, 12.15], [3.86, -10.84, 12.15], [3.86, -15.52, 12.95], [5.8, -8.89, 12.95], [3.86, -6.93, 13.75], [1.93, -13.56, 13.75], [7.73, -11.92, 14.6], [3.86, -11.92, 14.6], [3.86, -16.91, 15.45], [5.8, -10.28, 15.45], [3.86, -8.32, 16.25], [1.93, -14.96, 16.25], [7.73, -13.0, 17.05], [3.86, -13.0, 17.05], [9.66, -11.36, 17.9], [5.8, -11.36, 17.9], [3.86, -9.71, 18.75], [7.73, -9.71, 18.75], [5.8, -7.76, 19.55], [3.86, -14.39, 19.55], [9.66, -12.44, 20.35], [5.8, -12.44, 20.35], [3.89, -10.79, 21.25], [7.72, -10.77, 21.21], [5.83, -9.17, 22.02], [3.86, -15.86, 22.02], [1.96, -13.8, 22.68], [3.88, -7.23, 22.58], [4.03, -11.91, 23.75], [7.73, -11.74, 23.83], [5.81, -10.02, 24.74], [3.74, -16.7, 24.75], [1.89, -14.87, 25.04], [3.69, -8.6, 24.78], [7.71, -13.89, 25.06], [-1.35, -5.66, 44.55], [-0.25, -1.45, 44.41], [-4.83, -6.3, 44.51], [5.28, -15.36, 44.33], [-2.73, -7.29, 44.21], [7.39, -15.56, 44.15], [-2.06, -2.68, 44.37], [7.93, -11.67, 43.94], [0.55, -6.52, 43.99], [1.58, -2.38, 43.94], [-1.84, -4.38, 42.82], [7.21, -14.2, 42.53], [10.67, -13.9, 42.54], [7.55, -16.94, 42.54], [6.42, -18.82, 42.45], [2.09, -3.91, 42.47], [4.49, -17.65, 42.28], [-2.95, -6.31, 42.28], [0.24, -5.14, 42.26], [8.74, -12.65, 42.16], [1.52, -2.42, 40.84], [7.63, -15.61, 40.71], [-1.83, -3.38, 40.74], [-0.82, -7.95, 40.6], [0.88, -6.49, 40.5], [-0.56, -1.54, 40.5], [5.49, -15.01, 40.4], [-5.08, -6.32, 40.3], [-2.95, -7.34, 40.28], [8.95, -13.92, 40.19], [1.71, -3.64, 38.86], [4.42, -17.82, 38.79], [7.62, -16.61, 38.74], [0.16, -5.31, 38.7], [-1.76, -4.1, 38.59], [8.36, -12.43, 38.63], [-2.86, -5.98, 38.51], [-0.2, -2.43, 38.45], [-2.55, -8.76, 38.48], [6.52, -18.51, 38.35], [8.81, -13.92, 37.03], [4.03, -16.41, 36.98], [2.47, -4.61, 36.97], [-4.94, -6.81, 36.75], [7.41, -15.63, 36.71], [-2.73, -7.33, 36.71], [-0.53, -7.86, 36.68], [-2.14, -3.42, 36.46], [-0.8, -1.57, 36.44], [6.01, -17.34, 36.39], [8.29, -12.74, 35.07], [-2.92, -5.9, 34.95], [0.52, -5.6, 34.98], [-2.61, -8.69, 34.91], [2.08, -3.93, 34.83], [6.46, -18.82, 34.79], [0.16, -2.72, 34.73], [7.2, -14.65, 34.68], [10.4, -13.43, 34.64], [-1.39, -4.4, 34.56], [5.87, -17.33, 33.23], [-2.52, -7.32, 33.15], [8.31, -11.66, 33.13], [-2.26, -2.98, 33.02], [-0.56, -1.53, 32.91], [0.89, -6.5, 32.91], [-4.66, -6.71, 32.8], [2.17, -4.66, 32.7], [7.2, -15.63, 32.68], [-1.19, -5.62, 32.6], [6.08, -18.51, 31.23], [0.06, -2.87, 31.2], [-2.54, -8.37, 31.21], [10.33, -13.55, 31.14], [8.42, -12.38, 31.02], [-1.79, -4.1, 31.03], [7.32, -14.29, 30.83], [4.14, -17.26, 30.85], [7.62, -17.01, 30.85], [2.14, -3.57, 30.77], [-1.21, -5.54, 29.41], [-0.32, -1.38, 29.43], [-4.63, -6.25, 29.43], [5.3, -15.21, 29.03], [-2.68, -7.27, 29.24], [7.44, -15.61, 28.95], [-1.97, -2.82, 29.05], [8.09, -11.6, 28.98], [0.68, -6.66, 28.95], [1.65, -2.33, 28.83], [-1.84, -4.34, 27.46], [7.25, -13.94, 27.46], [10.69, -13.33, 27.79], [7.55, -17.25, 26.88], [-4.82, -6.04, 26.93], [2.02, -3.73, 27.27], [3.71, -17.12, 26.81], [-2.72, -6.34, 27.26], [0.14, -4.55, 26.52], [8.88, -12.54, 27.22], [7.35, -8.98, 44.55], [2.65, -11.4, 44.41], [3.87, -9.62, 44.51], [2.38, -5.41, 44.33], [5.96, -10.6, 44.21], [4.49, -5.61, 44.15], [0.84, -12.63, 44.37], [-0.77, -8.35, 43.94], [3.45, -16.47, 43.99], [4.48, -12.33, 43.94], [1.06, -14.33, 42.82], [-1.48, -10.88, 42.53], [1.98, -10.58, 42.54], [4.66, -6.99, 42.54], [3.52, -8.87, 42.45], [4.99, -13.86, 42.47], [1.6, -7.7, 42.28], [5.75, -9.63, 42.28], [3.14, -15.09, 42.26], [0.04, -9.33, 42.16], [4.42, -12.37, 40.84], [4.74, -5.66, 40.71], [1.06, -13.33, 40.74], [7.88, -11.26, 40.6], [3.78, -16.44, 40.5], [2.34, -11.49, 40.5], [2.59, -5.06, 40.4], [3.62, -9.63, 40.3], [5.74, -10.65, 40.28], [0.25, -10.6, 40.19], [4.61, -13.59, 38.86], [1.52, -7.88, 38.79], [4.72, -6.66, 38.74], [3.06, -15.26, 38.7], [1.14, -14.05, 38.59], [-0.34, -9.11, 38.63], [5.84, -9.3, 38.51], [2.7, -12.38, 38.45], [6.15, -12.08, 38.48], [3.63, -8.56, 38.35], [0.12, -10.6, 37.03], [1.13, -6.46, 36.98], [5.37, -14.56, 36.97], [3.76, -10.13, 36.75], [4.51, -5.68, 36.71], [5.96, -10.65, 36.71], [8.17, -11.18, 36.68], [0.76, -13.37, 36.46], [2.1, -11.52, 36.44], [3.11, -7.39, 36.39], [-0.4, -9.43, 35.07], [5.78, -9.22, 34.95], [3.42, -15.55, 34.98], [6.09, -12.0, 34.91], [4.98, -13.88, 34.83], [3.56, -8.87, 34.79], [3.06, -12.67, 34.73], [-1.49, -11.33, 34.68], [1.71, -10.11, 34.64], [1.51, -14.35, 34.56], [2.97, -7.38, 33.23], [6.18, -10.64, 33.15], [-0.39, -8.34, 33.13], [0.64, -12.93, 33.02], [2.34, -11.48, 32.91], [3.79, -16.45, 32.91], [4.04, -10.03, 32.8], [5.06, -14.61, 32.7], [4.3, -5.68, 32.68], [7.5, -8.94, 32.6], [3.12, -8.74, 31.21], [2.99, -12.91, 31.1], [6.18, -11.68, 31.18], [1.56, -10.33, 31.17], [-0.32, -9.16, 31.06], [1.08, -14.06, 31.05], [-1.49, -11.0, 30.9], [1.23, -7.42, 30.88], [4.65, -7.17, 30.88], [5.16, -13.59, 30.73], [7.14, -8.89, 29.44], [2.74, -11.84, 29.13], [3.89, -9.89, 29.41], [2.23, -5.08, 29.03], [5.99, -10.7, 29.11], [4.38, -5.84, 29.19], [0.73, -12.6, 29.07], [-0.8, -8.52, 28.95], [3.41, -16.28, 28.88], [4.84, -12.45, 28.79], [6.74, -7.76, 27.47], [-1.72, -10.73, 26.59], [2.06, -10.78, 26.79], [4.61, -7.2, 27.56], [3.55, -9.07, 27.35], [5.02, -13.91, 27.23], [1.69, -8.18, 27.91], [5.73, -9.92, 26.95], [3.01, -14.08, 28.01], [0.19, -9.7, 27.35]], "largest_force_eV_per_A": 0.076}, "notes_on_the_results": {"warnings": ["NaLuS₂'s bare levels, and so the dipole, are those of its partly filled plane, and may be far from a real surface's. So may the line-up, where the crystals hardly bond.", "The joined cell has rearranged, moving an atom of Na in NaLuS₂ by 1.9 Å and an atom of O in Y₂O₃ by 1.4 Å, and another search could end elsewhere."]}, "run_times": ["structure search with the learned potential PET-MAD and D3 (344 atoms): 1,100 s on 16 vCPUs (AMD EPYC).", "r²SCAN+rVV10 potentials and edges of a bulk crystal in our DFT code (4 atoms): 4 s on 16 vCPUs (AMD EPYC).", "HSE06 band edges of a bulk crystal in our DFT code (4 atoms): 17 s on 16 vCPUs (AMD EPYC).", "r²SCAN+rVV10 potentials and edges of a bulk crystal in our DFT code (40 atoms): 9 s on 16 vCPUs (AMD EPYC).", "HSE06 band edges of a bulk crystal in our DFT code (40 atoms): 12 s on 60 vCPUs (AMD EPYC).", "r²SCAN+rVV10 relaxation of a slab in our DFT code, 4 runs (344 atoms): 1,577 to 5,709 s each on 60 vCPUs (AMD EPYC, Intel Xeon).", "r²SCAN+rVV10 single point of a slab in our DFT code, 2 runs (344 atoms): 1,100 to 2,162 s each on 60 vCPUs (AMD EPYC, Intel Xeon).", "r²SCAN+rVV10 relaxation of a slab in our DFT code (144 atoms): 731 s on 16 vCPUs (AMD EPYC).", "r²SCAN+rVV10 single point of a slab in our DFT code (144 atoms): 776 s on 16 vCPUs (AMD EPYC).", "r²SCAN+rVV10 relaxation of a slab in our DFT code, 2 runs (200 atoms): 221 to 327 s each on 16 vCPUs (AMD EPYC).", "r²SCAN+rVV10 single point of a slab in our DFT code, 2 runs (200 atoms): 225 to 248 s each on 16 vCPUs (AMD EPYC)."]}